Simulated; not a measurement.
{"material": "R-3m Ti₅Al₂C₃(0001) on Pna2₁ MgSiN₂(010)", "family": "metals on semiconductors and insulators", "design": {"substrate": "MgSiN2", "film": "Ti5Al2C3", "fit": 1}, "method": "One abrupt interface between two stoichiometric slabs in vacuum, at 0 K, with the film strained to the substrate. Indices are on the axes of each space group's standard setting. Each crystal was relaxed beforehand in r²SCAN+rVV10 in VASP. The learned potential PET-MAD ranked its faces and endings, and with D3 chose the arrangement, and but for magnetic metals and some other magnets set the film's thinning and inner displacements and each slab's far face, which DFT holds as they are. r²SCAN+rVV10 in our DFT code (PAW, 480 eV, dipole correction) relaxed up to 6 Å on each side of the interface, and the same atoms of each slab alone, for up to three pairs of endings. The values are those of the pair with the highest work of separation less the cost of its two cuts, which is the potential's less what the bare slabs gain in DFT. Band edges are those of the unstrained bulk crystals in HSE06, plus any spin–orbit shift from r²SCAN in VASP, lined up by the atoms' potentials in each slab's middle, and followed to the interface along any field there.", "check_against_measurements": {"summary": "The barriers were compared with published measurements on 249 pairs, whatever face was measured and with a pair's two barriers related by its measured gap, and were 0.45 eV off for electrons and 0.53 for holes (root mean square), with the largest misses on wide gaps. Their differences between two substrates under one metal beat predicting none, though for electrons only narrowly without the gaps of over 5 eV, but those between two metals on one substrate didn't: they were 0.44 eV off against 0.38, though 70% of those measured at 0.2 eV or more had the right sign. The works were compared with those of 62 pairs, mostly from liquid drops on ceramics or glass and then raised by 28% (the median by which the solid metals' calculated surface energies exceed their liquids' measured surface tensions), and were 0.76 J/m² too high on average, most of all on nitrides, SiC and diamond, and their differences were worse than predicting none (1.04 against 0.54 J/m²). The dipole is unchecked. Where two metals' barriers were calculated to differ by 0.65 eV or more, the measured difference was typically a third of that, so a ranking of metals is the calculation's, and may not hold in real contacts. The 25 electron barriers that were calculated at 0.6 eV or less, with 1.5 eV or more for holes, were 0.5 eV too low on average. About a fifth of the library was added after this comparison: most of its magnets, ordered alloys and semimetals, every crystal of over 24 atoms, and those with Pr, Nd or a noble gas. Eleven electron barriers with those metals, seven of them Cr's, were then 0.77 eV off, or 0.43 without Cr on BN, which was 2.2 eV too low. Three more were stopped unfinished.", "properties": {"electron barrier": {"bar": "missed, with an error in a change of substrate of 0.63 eV, against a bar of 0.40 and 1.31 for predicting no change", "least_change_taken_as_resolved": "0.65 eV"}, "hole barrier": {"bar": "missed, with an error in a change of substrate of 0.80 eV, against a bar of 0.40 and 1.71 for predicting no change", "least_change_taken_as_resolved": "0.8 eV"}}, "failed": {"a barrier's change between two metals on one substrate": "an error of 0.44 eV, against a bar of 0.40 and 0.38 for predicting no change", "work of separation": "an error in a change of 1.04 J/m², against a bar of 0.45 and 0.54 for predicting no change"}}, "known_limit": "Against measurements of liquid metals on crystals with a gap, this method's works of separation did worse than predicting no change. They are those of ideal, clean faces, and can be many times the measured ones, above all on diamond, SiC and nitrides.", "warnings": ["Nothing tests how far the two crystals would react in time, or whether this interface could be grown. Other faces, endings or oxygen contents can give very different values."], "substrate": {"formula": "MgSiN2", "space_group": "Pna2_1", "lattice_lengths_A": [5.261, 6.445, 4.974], "face": "(010)", "cells_in_the_ending": 1, "outer_planes_before_relaxing": "MgSiN, N at 0.4 Å, MgSiN at 1.7 Å, N at 2.0 Å", "on_the_relaxed_bare_face": "each element's outermost atom lies at a depth of 0.0 Å for N, 0.2 Å for Mg and 0.5 Å for Si", "hse06_gap_eV": 5.59, "r2scan_rvv10_gap_without_spin_orbit_coupling_eV": 4.77, "spin_orbit_coupling_included": false, "bare_ionisation_energy_eV": 6.5, "bare_electron_affinity_eV": 0.91}, "film": {"formula": "Ti5Al2C3", "space_group": "R-3m", "lattice_lengths_A": [3.061, 3.061, 48.44], "face": "(0001)", "cells_in_the_ending": 1, "outer_planes_before_relaxing": "Ti, C at 1.1 Å, Ti at 2.4 Å", "on_the_relaxed_bare_face": "each element's outermost atom lies at a depth of 0.0 Å for Ti, 1.1 Å for C and 7.1 Å for Al", "note": "The lattice lengths are the unstrained crystal's, and the bare levels the strained film's.", "bare_work_function_eV": 4.85}, "fit": "10 cells of Ti₅Al₂C₃(0001) on 3 of MgSiN₂(010), with [10-10] along [100], in 78.5 Å² and 244 atoms; the film is strained by −0.8% and −2.5% in the plane and +1.0% along its normal", "values": {"electron_barrier_eV": 2.31, "hole_barrier_eV": 3.28, "work_of_separation_J_per_m2": 3.16, "shortest_distance_across_A": 2.05, "interface_dipole_eV": 1.63}, "standard_errors": {"work_of_separation_J_per_m2": 0.14, "electron_barrier_eV": 0.05, "hole_barrier_eV": 0.05, "interface_dipole_eV": 0.04, "shortest_distance_across_A": 0.02}, "definitions": {"electron_barrier_eV": "The substrate's conduction edge less the Fermi level.", "hole_barrier_eV": "The Fermi level less the substrate's valence edge.", "work_of_separation_J_per_m2": "The energy to part the interface into two relaxed slabs, with the film still strained.", "shortest_distance_across_A": "The shortest distance between an atom of the substrate and one of the film.", "interface_dipole_eV": "How far joining raises the film's levels against the substrate's, from where a common vacuum level puts them.", "standard_errors": "Rough allowances for tied endings, a field in a slab, charge in r²SCAN's bands or a semimetal's gap on the k-mesh. They aren't statistical, and leave out the method's own error."}, "search": ["the learned potential PET-MAD, with D3's dispersion, relaxed 96 placings of 6 pairs of endings, and has a work of separation of 3.52 J/m² for this one", "MgSiN₂ ends, before relaxing and in one cell of its face, in MgSiN, N at 0.4 Å, MgSiN at 1.7 Å, N at 2.0 Å", "Ti₅Al₂C₃ ends, before relaxing and in one cell of its face, in Ti, C at 1.1 Å, Ti at 2.4 Å"], "other_endings": ["in the same DFT with MgSiN₂ ending in another arrangement of the same planes, which ranks 0.11 J/m² behind: electron barrier 2.21 eV, hole barrier 3.37 eV, dipole +1.70 eV and work of separation 2.87 J/m², with a bare ionisation energy of 6.52 eV for MgSiN₂ and Ti–N nearest across (its joined cell's furthest atom, of Mg, moved 0.41 Å)", "in the same DFT with MgSiN₂ ending in another arrangement of the same planes and Ti₅Al₂C₃ ending in Al, Ti at 2.3 Å, which ranks 1.24 J/m² behind: electron barrier 2.53 eV, hole barrier 3.06 eV, dipole +0.92 eV and work of separation 1.78 J/m², with a bare ionisation energy of 6.52 eV for MgSiN₂, a bare work function of 4.38 eV for Ti₅Al₂C₃ and Al–N nearest across (its joined cell's furthest atom, of Al, moved 0.64 Å)", "another pair of endings ties with the first, in this ranking or in the potential's alone, so its values could have come first"], "bonding": "shortest distance across 2.05 Å (Ti–N, the film's atom first); contacts within 1.17 times their covalent radii and 0.7 Å of both atoms' shortest: Ti–N 12.7 per nm² at 2.05–2.69 Å, Ti–Si 8.9 per nm² at 2.51–2.91 Å, Ti–Mg 6.4 per nm² at 2.55–2.97 Å", "structure": {"cell_A": [[0.0, 5.261, 0.0], [-14.922, 0.0, 0.0], [0.0, 0.0, 48.0]], "symbols": "N Mg Si N N Si Mg N N Mg Si N N Si Mg N N Mg Si N N Si Mg N N Mg Si N N Si Mg N N Mg Si N N Si Mg N N Mg Si N N Si Mg N N Mg Si N N Si Mg N N Mg Si N N Si Mg N N Mg Si N N Si Mg N N Mg Si N N Si Mg N N Mg Si N N Si Mg N N Mg Si N N Si Mg N N Mg Si N N Si Mg N N Mg Si N N Si Mg N N Mg Si N N Si Mg N N Mg Si N N Si Mg N N Mg Si N N Si Mg N N Mg Si N N Si Mg N Al Ti C Ti Al Ti C Ti C Ti Al Ti C Ti Al Ti C Ti C Ti Al Ti C Ti Al Ti C Ti C Ti Al Ti C Ti Al Ti C Ti C Ti Al Ti C Ti Al Ti C Ti C Ti Al Ti C Ti Al Ti C Ti C Ti Al Ti C Ti Al Ti C Ti C Ti Al Ti C Ti Al Ti C Ti C Ti Al Ti C Ti Al Ti C Ti C Ti Al Ti C Ti Al Ti C Ti C Ti", "substrate_atoms": 144, "positions_from_the_learned_potential_A": [[-9.28, 2.89, 7.05], [-5.02, 4.76, 7.21], [-7.74, 3.14, 7.53], [-7.04, 4.68, 7.48], [-7.06, 2.05, 8.66], [-7.53, 0.37, 8.84], [-5.01, 2.17, 8.83], [-9.26, 0.26, 9.03], [-6.77, 5.02, 10.28], [-7.46, 3.08, 10.48], [-5.04, 4.89, 10.46], [-9.57, 3.2, 10.65], [-9.57, 0.58, 11.87], [-5.04, 2.26, 12.07], [-7.46, 0.44, 12.09], [-6.77, 2.37, 12.26], [-9.25, 2.89, 13.5], [-4.98, 4.82, 13.67], [-7.53, 3.0, 13.69], [-7.08, 4.69, 13.88], [-7.08, 2.06, 15.1], [-7.53, 0.37, 15.29], [-4.98, 2.19, 15.31], [-9.25, 0.26, 15.49], [-6.77, 5.0, 16.72], [-7.46, 3.07, 16.89], [-5.04, 4.89, 16.91], [-9.57, 3.2, 17.1], [-9.57, 0.57, 18.32], [-5.04, 2.26, 18.52], [-7.46, 0.44, 18.53], [-6.77, 2.37, 18.71], [-9.25, 2.89, 19.94], [-4.96, 4.83, 20.12], [-7.52, 3.01, 20.13], [-7.06, 4.69, 20.32], [-7.07, 2.07, 21.57], [-7.51, 0.38, 21.7], [-4.96, 2.2, 21.76], [-9.24, 0.29, 21.87], [-6.79, 5.01, 23.16], [-7.44, 3.07, 23.41], [-5.07, 4.92, 23.4], [-9.55, 3.27, 23.5], [-9.74, 0.67, 24.64], [-5.12, 2.28, 24.97], [-7.74, 0.45, 24.77], [-6.88, 2.32, 25.44], [-4.31, 2.89, 7.05], [-0.05, 4.76, 7.21], [-2.77, 3.14, 7.53], [-2.06, 4.68, 7.48], [-2.09, 2.05, 8.66], [-2.56, 0.37, 8.84], [-0.03, 2.17, 8.83], [-4.28, 0.26, 9.03], [-1.8, 5.02, 10.28], [-2.49, 3.08, 10.48], [-0.07, 4.89, 10.46], [-4.6, 3.2, 10.65], [-4.59, 0.58, 11.87], [-0.06, 2.26, 12.07], [-2.49, 0.44, 12.09], [-1.79, 2.37, 12.26], [-4.28, 2.89, 13.5], [-0.0, 4.82, 13.67], [-2.55, 3.0, 13.69], [-2.1, 4.69, 13.88], [-2.1, 2.06, 15.1], [-2.55, 0.37, 15.29], [-0.0, 2.19, 15.31], [-4.28, 0.26, 15.49], [-1.79, 5.0, 16.72], [-2.49, 3.07, 16.89], [-0.06, 4.89, 16.91], [-4.59, 3.2, 17.1], [-4.59, 0.57, 18.32], [-0.06, 2.26, 18.52], [-2.49, 0.44, 18.53], [-1.79, 2.37, 18.71], [-4.28, 2.89, 19.94], [-0.01, 4.81, 20.1], [-2.56, 3.0, 20.14], [-2.11, 4.69, 20.34], [-2.13, 2.06, 21.58], [-2.55, 0.36, 21.75], [-0.03, 2.15, 21.71], [-4.28, 0.25, 21.98], [-1.76, 4.99, 23.17], [-2.44, 3.06, 23.45], [-0.03, 4.84, 23.39], [-4.64, 3.23, 23.59], [-4.62, 0.64, 24.79], [-14.86, 2.17, 24.94], [-2.59, 0.46, 24.82], [-1.64, 2.32, 25.41], [-14.25, 2.89, 7.05], [-10.0, 4.76, 7.21], [-12.72, 3.14, 7.53], [-12.01, 4.68, 7.48], [-12.04, 2.05, 8.66], [-12.51, 0.37, 8.84], [-9.98, 2.17, 8.83], [-14.23, 0.26, 9.03], [-11.75, 5.02, 10.28], [-12.44, 3.08, 10.48], [-10.01, 4.89, 10.46], [-14.55, 3.2, 10.65], [-14.54, 0.58, 11.87], [-10.01, 2.26, 12.07], [-12.44, 0.44, 12.09], [-11.74, 2.37, 12.26], [-14.23, 2.89, 13.5], [-9.95, 4.82, 13.67], [-12.5, 3.0, 13.69], [-12.05, 4.69, 13.88], [-12.05, 2.06, 15.1], [-12.5, 0.37, 15.29], [-9.95, 2.19, 15.31], [-14.23, 0.26, 15.49], [-11.74, 5.0, 16.72], [-12.44, 3.07, 16.89], [-10.01, 4.89, 16.91], [-14.54, 3.2, 17.1], [-14.54, 0.57, 18.32], [-10.01, 2.26, 18.52], [-12.44, 0.44, 18.53], [-11.74, 2.37, 18.71], [-14.23, 2.89, 19.94], [-9.97, 4.81, 20.08], [-12.51, 2.99, 20.11], [-12.07, 4.68, 20.27], [-12.06, 2.03, 21.52], [-12.52, 0.35, 21.66], [-9.95, 2.2, 21.72], [-14.24, 0.23, 21.95], [-11.74, 4.9, 23.0], [-12.49, 3.02, 23.29], [-10.04, 4.92, 23.24], [-14.56, 3.13, 23.51], [-14.42, 0.46, 24.84], [-10.11, 2.37, 24.87], [-12.23, 0.35, 24.74], [-11.84, 2.35, 25.15], [-14.68, 1.73, 40.95], [-13.19, 2.61, 38.7], [-13.19, 0.86, 37.53], [-14.68, 1.74, 36.37], [-13.19, 2.62, 34.11], [-14.68, 1.74, 31.81], [-13.19, 0.86, 30.71], [-13.18, 2.64, 29.4], [-14.7, 1.78, 28.17], [-13.27, 0.98, 26.99], [-2.74, 1.73, 40.95], [-1.25, 2.61, 38.7], [-1.25, 0.86, 37.53], [-2.75, 1.74, 36.37], [-1.26, 2.62, 34.11], [-2.75, 1.74, 31.81], [-1.25, 0.86, 30.73], [-1.26, 2.62, 29.43], [-2.77, 1.72, 28.14], [-1.27, 0.91, 27.07], [-1.25, 4.36, 40.95], [-14.68, 5.24, 38.7], [-14.68, 3.49, 37.53], [-1.25, 4.37, 36.37], [-14.68, 5.25, 34.11], [-1.26, 4.37, 31.81], [-14.68, 3.49, 30.72], [-14.68, 5.25, 29.41], [-1.3, 4.36, 28.11], [-14.73, 3.54, 27.07], [-5.73, 1.73, 40.95], [-4.24, 2.61, 38.7], [-4.24, 0.86, 37.53], [-5.73, 1.74, 36.37], [-4.24, 2.62, 34.11], [-5.73, 1.74, 31.81], [-4.23, 0.85, 30.73], [-4.22, 2.61, 29.43], [-5.69, 1.73, 28.22], [-4.25, 0.79, 27.02], [-4.23, 4.36, 40.95], [-2.75, 5.24, 38.7], [-2.75, 3.49, 37.53], [-4.24, 4.37, 36.37], [-2.75, 5.25, 34.11], [-4.24, 4.37, 31.81], [-2.74, 3.49, 30.73], [-2.75, 5.23, 29.41], [-4.24, 4.33, 28.1], [-2.74, 3.4, 26.94], [-8.71, 1.73, 40.95], [-7.22, 2.61, 38.7], [-7.22, 0.86, 37.53], [-8.72, 1.74, 36.37], [-7.22, 2.62, 34.11], [-8.72, 1.74, 31.81], [-7.23, 0.85, 30.74], [-7.24, 2.62, 29.46], [-8.73, 1.72, 28.11], [-7.16, 0.92, 27.2], [-7.22, 4.36, 40.95], [-5.73, 5.24, 38.7], [-5.73, 3.49, 37.53], [-7.22, 4.37, 36.37], [-5.73, 5.25, 34.11], [-7.22, 4.37, 31.81], [-5.73, 3.48, 30.74], [-5.72, 5.22, 29.45], [-7.23, 4.36, 28.18], [-5.79, 3.44, 27.09], [-11.7, 1.73, 40.95], [-10.21, 2.61, 38.7], [-10.21, 0.86, 37.53], [-11.7, 1.74, 36.37], [-10.21, 2.62, 34.11], [-11.7, 1.74, 31.81], [-10.22, 0.86, 30.71], [-10.21, 2.61, 29.38], [-11.69, 1.73, 28.09], [-10.2, 0.8, 26.91], [-10.2, 4.36, 40.95], [-8.71, 5.24, 38.7], [-8.72, 3.49, 37.53], [-10.21, 4.37, 36.37], [-8.72, 5.25, 34.11], [-10.21, 4.37, 31.81], [-8.73, 3.49, 30.72], [-8.73, 5.22, 29.41], [-10.18, 4.34, 28.03], [-8.62, 3.42, 26.96], [-13.19, 4.36, 40.95], [-11.7, 5.24, 38.7], [-11.7, 3.49, 37.53], [-13.19, 4.37, 36.37], [-11.7, 5.25, 34.11], [-13.19, 4.37, 31.81], [-11.7, 3.49, 30.71], [-11.71, 5.25, 29.37], [-13.19, 4.4, 28.04], [-11.68, 3.43, 26.91]], "relaxed_positions_A": [[-9.28, 2.89, 7.05], [-5.02, 4.76, 7.21], [-7.74, 3.14, 7.53], [-7.04, 4.68, 7.48], [-7.06, 2.05, 8.66], [-7.53, 0.37, 8.84], [-5.01, 2.17, 8.83], [-9.26, 0.26, 9.03], [-6.77, 5.02, 10.28], [-7.46, 3.08, 10.48], [-5.04, 4.89, 10.46], [-9.57, 3.2, 10.65], [-9.57, 0.58, 11.87], [-5.04, 2.26, 12.07], [-7.46, 0.44, 12.09], [-6.77, 2.37, 12.26], [-9.25, 2.89, 13.5], [-4.98, 4.82, 13.67], [-7.53, 3.0, 13.69], [-7.08, 4.69, 13.88], [-7.08, 2.06, 15.1], [-7.53, 0.37, 15.29], [-4.98, 2.19, 15.31], [-9.25, 0.26, 15.49], [-6.77, 5.0, 16.72], [-7.46, 3.07, 16.89], [-5.04, 4.89, 16.91], [-9.57, 3.2, 17.1], [-9.57, 0.57, 18.32], [-5.04, 2.26, 18.52], [-7.46, 0.44, 18.53], [-6.77, 2.37, 18.71], [-9.25, 2.89, 19.94], [-4.96, 4.83, 20.13], [-7.52, 3.0, 20.14], [-7.06, 4.69, 20.32], [-7.05, 2.07, 21.57], [-7.51, 0.38, 21.71], [-4.94, 2.2, 21.78], [-9.24, 0.3, 21.88], [-6.77, 5.01, 23.15], [-7.41, 3.05, 23.46], [-5.05, 4.92, 23.41], [-9.51, 3.3, 23.52], [-9.77, 0.7, 24.66], [-5.08, 2.27, 25.01], [-7.74, 0.36, 24.81], [-6.85, 2.25, 25.47], [-4.31, 2.89, 7.05], [-0.05, 4.76, 7.21], [-2.77, 3.14, 7.53], [-2.06, 4.68, 7.48], [-2.09, 2.05, 8.66], [-2.56, 0.37, 8.84], [-0.03, 2.17, 8.83], [-4.28, 0.26, 9.03], [-1.8, 5.02, 10.28], [-2.49, 3.08, 10.48], [-0.07, 4.89, 10.46], [-4.6, 3.2, 10.65], [-4.59, 0.58, 11.87], [-0.06, 2.26, 12.07], [-2.49, 0.44, 12.09], [-1.79, 2.37, 12.26], [-4.28, 2.89, 13.5], [-0.0, 4.82, 13.67], [-2.55, 3.0, 13.69], [-2.1, 4.69, 13.88], [-2.1, 2.06, 15.1], [-2.55, 0.37, 15.29], [-0.0, 2.19, 15.31], [-4.28, 0.26, 15.49], [-1.79, 5.0, 16.72], [-2.49, 3.07, 16.89], [-0.06, 4.89, 16.91], [-4.59, 3.2, 17.1], [-4.59, 0.57, 18.32], [-0.06, 2.26, 18.52], [-2.49, 0.44, 18.53], [-1.79, 2.37, 18.71], [-4.28, 2.89, 19.94], [-0.01, 4.81, 20.12], [-2.55, 3.0, 20.15], [-2.11, 4.69, 20.34], [-2.13, 2.06, 21.59], [-2.54, 0.36, 21.76], [-0.03, 2.16, 21.74], [-4.27, 0.25, 21.98], [-1.75, 5.0, 23.18], [-2.41, 3.05, 23.51], [-0.01, 4.85, 23.41], [-4.63, 3.22, 23.6], [-4.58, 0.62, 24.79], [-14.83, 2.17, 24.99], [-2.54, 0.43, 24.88], [-1.63, 2.31, 25.49], [-14.25, 2.89, 7.05], [-10.0, 4.76, 7.21], [-12.72, 3.14, 7.53], [-12.01, 4.68, 7.48], [-12.04, 2.05, 8.66], [-12.51, 0.37, 8.84], [-9.98, 2.17, 8.83], [-14.23, 0.26, 9.03], [-11.75, 5.02, 10.28], [-12.44, 3.08, 10.48], [-10.01, 4.89, 10.46], [-14.55, 3.2, 10.65], [-14.54, 0.58, 11.87], [-10.01, 2.26, 12.07], [-12.44, 0.44, 12.09], [-11.74, 2.37, 12.26], [-14.23, 2.89, 13.5], [-9.95, 4.82, 13.67], [-12.5, 3.0, 13.69], [-12.05, 4.69, 13.88], [-12.05, 2.06, 15.1], [-12.5, 0.37, 15.29], [-9.95, 2.19, 15.31], [-14.23, 0.26, 15.49], [-11.74, 5.0, 16.72], [-12.44, 3.07, 16.89], [-10.01, 4.89, 16.91], [-14.54, 3.2, 17.1], [-14.54, 0.57, 18.32], [-10.01, 2.26, 18.52], [-12.44, 0.44, 18.53], [-11.74, 2.37, 18.71], [-14.23, 2.89, 19.94], [-9.96, 4.82, 20.1], [-12.5, 3.0, 20.12], [-12.07, 4.69, 20.27], [-12.06, 2.05, 21.53], [-12.51, 0.36, 21.68], [-9.94, 2.22, 21.76], [-14.23, 0.23, 21.95], [-11.73, 4.91, 23.01], [-12.49, 3.05, 23.33], [-10.03, 4.93, 23.27], [-14.58, 3.13, 23.53], [-14.39, 0.47, 24.85], [-10.08, 2.43, 24.94], [-12.15, 0.41, 24.78], [-11.82, 2.45, 25.17], [-14.7, 1.7, 41.01], [-13.22, 2.59, 38.76], [-13.22, 0.84, 37.59], [-14.71, 1.71, 36.43], [-13.22, 2.59, 34.17], [-14.71, 1.72, 31.88], [-13.21, 0.83, 30.77], [-13.21, 2.6, 29.46], [-14.72, 1.74, 28.22], [-13.26, 0.89, 27.08], [-2.77, 1.7, 41.01], [-1.28, 2.59, 38.76], [-1.28, 0.84, 37.59], [-2.77, 1.71, 36.43], [-1.28, 2.59, 34.17], [-2.77, 1.72, 31.88], [-1.28, 0.83, 30.78], [-1.29, 2.59, 29.51], [-2.8, 1.7, 28.21], [-1.31, 0.88, 27.18], [-1.28, 4.33, 41.01], [-14.71, 5.22, 38.76], [-14.71, 3.47, 37.59], [-1.28, 4.35, 36.43], [-14.71, 5.23, 34.17], [-1.28, 4.35, 31.88], [-14.71, 3.47, 30.78], [-14.71, 5.22, 29.49], [-1.32, 4.33, 28.19], [-14.77, 3.47, 27.13], [-5.75, 1.7, 41.01], [-4.26, 2.59, 38.76], [-4.26, 0.84, 37.59], [-5.76, 1.71, 36.43], [-4.26, 2.59, 34.17], [-5.76, 1.72, 31.88], [-4.26, 0.83, 30.79], [-4.25, 2.59, 29.49], [-5.72, 1.71, 28.26], [-4.27, 0.75, 27.08], [-4.26, 4.33, 41.01], [-2.77, 5.22, 38.76], [-2.77, 3.47, 37.59], [-4.26, 4.35, 36.43], [-2.77, 5.23, 34.17], [-4.26, 4.35, 31.88], [-2.77, 3.46, 30.79], [-2.78, 5.2, 29.49], [-4.27, 4.31, 28.16], [-2.75, 3.41, 27.04], [-8.74, 1.7, 41.01], [-7.25, 2.59, 38.76], [-7.25, 0.84, 37.59], [-8.74, 1.71, 36.43], [-7.25, 2.59, 34.17], [-8.74, 1.72, 31.88], [-7.25, 0.83, 30.79], [-7.25, 2.6, 29.52], [-8.74, 1.71, 28.18], [-7.2, 0.88, 27.24], [-7.24, 4.33, 41.01], [-5.76, 5.22, 38.76], [-5.76, 3.47, 37.59], [-7.25, 4.35, 36.43], [-5.76, 5.23, 34.17], [-7.25, 4.35, 31.88], [-5.75, 3.46, 30.8], [-5.75, 5.2, 29.52], [-7.24, 4.35, 28.25], [-5.81, 3.42, 27.14], [-11.72, 1.7, 41.01], [-10.23, 2.59, 38.76], [-10.23, 0.84, 37.59], [-11.72, 1.71, 36.43], [-10.23, 2.59, 34.17], [-11.73, 1.72, 31.88], [-10.24, 0.83, 30.77], [-10.24, 2.59, 29.45], [-11.71, 1.7, 28.15], [-10.21, 0.76, 27.0], [-10.23, 4.33, 41.01], [-8.74, 5.22, 38.76], [-8.74, 3.47, 37.59], [-10.23, 4.35, 36.43], [-8.74, 5.23, 34.17], [-10.23, 4.35, 31.88], [-8.75, 3.46, 30.79], [-8.75, 5.2, 29.48], [-10.21, 4.32, 28.12], [-8.66, 3.44, 27.07], [-13.21, 4.33, 41.01], [-11.72, 5.22, 38.76], [-11.72, 3.47, 37.59], [-13.22, 4.35, 36.43], [-11.73, 5.23, 34.17], [-13.22, 4.35, 31.88], [-11.72, 3.47, 30.77], [-11.72, 5.21, 29.45], [-13.22, 4.36, 28.1], [-11.71, 3.42, 26.97]], "largest_force_eV_per_A": 0.011}, "run_times": ["structure search with the learned potential PET-MAD and D3 (244 atoms): 958 s on 16 vCPUs (AMD EPYC).", "r²SCAN+rVV10 potentials and edges of a bulk crystal in our DFT code (16 atoms): 6 s on 16 vCPUs (AMD EPYC).", "HSE06 band edges of a bulk crystal in our DFT code (16 atoms): 16 s on 16 vCPUs (AMD EPYC).", "r²SCAN+rVV10 relaxation of a slab in our DFT code, 7 runs (100 to 244 atoms): 181 to 2,642 s each on 16 vCPUs (Intel Xeon).", "r²SCAN+rVV10 single point of a slab in our DFT code, 7 runs (100 to 244 atoms): 76 to 927 s each on 16 vCPUs (Intel Xeon)."]}